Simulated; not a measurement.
{"series": "Single impacts of Ar at 50 eV on amorphous Si₃N₄, at 75° from the normal, aimed at point 2 of an evenly scattered sequence", "what_changes": "the surface's ending or coverage, and with it the atoms at the aim", "about": "These values are gathered from the members' own records, and the series may have further members that aren't given here. A pair of members is compared in the methods that have both. The methods disagree on it if two put it in opposite orders, each by more than any stated margin, and it's otherwise too close to tell if one is within that margin. Signs are counted likewise. A percentage is null where the mean size is within the margin. Agreement between methods doesn't show that they're right.", "quantities": [{"quantity": "the share of its energy that the projectile takes away, in %", "methods_and_checks": ["Each value is from one trajectory of a neutral atom into a slab at rest, by Born–Oppenheimer dynamics in VASP in the functional that is named. It hasn't been checked against measurements. The periodic cells are small, which can change what leaves and the damage. Such cells were tested against much larger ones with Ar, on a learned potential. Where either cell lost an atom off its top, both lost as many in about 70%. The counts of broken bonds differed by 28% of their mean. Bonds are judged by distance."], "members": [{"member": "a rearranged form of amorphous Si₃N₄ with F and NH", "note": "In r²SCAN: The Ar is reflected, and keeps 27.97 eV (55.9% of its energy). Nothing else leaves within 289 fs. Once relaxed, atoms of the slab that have moved by over 1 Å: 1 Si and 2 F (the deepest began 1.0 Å beneath the host's top). The furthest move is 6.14 Å. Bonds between its remaining atoms that are broken: 1 Si–F. New ones: 1 Si–N and 1 Si–F (1.70 to 1.86 Å). Its own record lists a doubt.", "r²SCAN": 55.9}, {"member": "a rearranged form of amorphous Si₃N₄ with NH₂ and NH", "note": "In r²SCAN: The Ar is reflected, and keeps 41.56 eV (83.1% of its energy). Nothing else leaves within 197 fs. No bond is left broken or new.", "r²SCAN": 83.1}]}, {"quantity": "the projectile's greatest depth beneath the top layer of Si atoms, in Å", "methods_and_checks": ["Each value is from one trajectory of a neutral atom into a slab at rest, by Born–Oppenheimer dynamics in VASP in the functional that is named. It hasn't been checked against measurements. That layer's height is the one above which the slab at rest has about one such atom per 30 Å²."], "members": [{"member": "a rearranged form of amorphous Si₃N₄ with F and NH", "note": "Its highest Si, which is bonded to 3 N and 1 F, lies 0.5 Å above that layer, and its highest atom of any kind 2.0 Å. Its own record lists a doubt.", "r²SCAN": -2.85}, {"member": "a rearranged form of amorphous Si₃N₄ with NH₂ and NH", "note": "Its highest Si, which is bonded to 4 N, lies 1.3 Å above that layer, and its highest atom of any kind 3.6 Å.", "r²SCAN": -2.98}]}, {"quantity": "the greatest kinetic energy of any of the slab's atoms, in eV", "methods_and_checks": ["Each value is from one trajectory of a neutral atom into a slab at rest, by Born–Oppenheimer dynamics in VASP in the functional that is named. It hasn't been checked against measurements."], "members": [{"member": "a rearranged form of amorphous Si₃N₄ with F and NH", "note": "Its own record lists a doubt.", "r²SCAN": 9.94}, {"member": "a rearranged form of amorphous Si₃N₄ with NH₂ and NH", "r²SCAN": 1.91}]}, {"quantity": "the potential energy at the step with the greatest force on the projectile, in eV", "methods_and_checks": ["Single points in VASP on structures from one r²SCAN trajectory for each member, counted from the slab at rest and the projectile far away. All the methods share those structures, and what an impact leaves is partly chance, so their agreement doesn't make a jump between members a trend. No such energy has been checked against a measurement."], "members": [{"member": "a rearranged form of amorphous Si₃N₄ with F and NH", "note": "Its own record lists a doubt.", "r²SCAN": 13.02, "r²SCAN+rVV10": 12.88, "PBEsol": 12.34, "RPBE": 13.22}, {"member": "a rearranged form of amorphous Si₃N₄ with NH₂ and NH", "r²SCAN": 5.48, "r²SCAN+rVV10": 5.37, "PBEsol": 5.09, "RPBE": 5.72}], "agreement": {"margin": 0.2, "all methods": {"on_each_member's_sign": {"agree": 2, "disagree": 0}, "on_each_pair's_order": {"agree": 1, "disagree": 0}}, "r²SCAN+rVV10 against r²SCAN": {"on_each_member's_sign": {"agree": 2, "disagree": 0}, "on_each_pair's_order": {"agree": 1, "disagree": 0}, "mean_difference": -0.125, "mean_absolute_difference_as_percent_of_the_mean_size": 1.4, "mean_absolute_difference_in_changes_between_members_as_percent_of_their_mean_size": 0.4}, "PBEsol against r²SCAN": {"on_each_member's_sign": {"agree": 2, "disagree": 0}, "on_each_pair's_order": {"agree": 1, "disagree": 0}, "mean_difference": -0.535, "mean_absolute_difference_as_percent_of_the_mean_size": 5.8, "mean_absolute_difference_in_changes_between_members_as_percent_of_their_mean_size": 3.8}, "RPBE against r²SCAN": {"on_each_member's_sign": {"agree": 2, "disagree": 0}, "on_each_pair's_order": {"agree": 1, "disagree": 0}, "mean_difference": 0.22, "mean_absolute_difference_as_percent_of_the_mean_size": 2.4, "mean_absolute_difference_in_changes_between_members_as_percent_of_their_mean_size": 0.5}}}]}